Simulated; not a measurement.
{"series": "Hf at the Σ5 (210)[001] symmetric tilt boundary of fcc metals", "what_changes": "the host", "about": "These values are gathered from the members' own records, and the series may have further members that aren't given here. A pair of members is compared in the methods that have both. The methods disagree on it if two put it in opposite orders, each by more than any stated margin, and it's otherwise too close to tell if one is within that margin. Signs are counted likewise. A percentage is null where the mean size is within the margin. Agreement between methods doesn't show that they're right.", "quantities": [{"quantity": "segregation energy, in eV: the guest's lowest form at the boundary less its lowest in the bulk, so negative where it's bound", "methods_and_checks": ["r²SCAN relaxations, from a learned potential's search, with the other methods as single points on those structures, scaled to their own lattices. They're at 0 K, with one guest in a small periodic cell. In our tests on 14 cases in metals, twice the area moved the lowest segregation energy by 0.04 eV on average (6% of the mean size, and at most 0.20 eV), and the change in the work of separation by 0.05 eV on average (5% of the mean size, and at most 0.39 eV). Harder searches on other potentials found a form over 0.05 eV lower, in the bulk or at the boundary, in none of 40 random cases, and on the faces in 1 of 40. This sort missed its lab check, of segregation energies in metals. Differences between guests' enthalpies in one metal were off by 0.43 eV, or 139% of their measured size. The median of three of our higher-energy boundaries stood for a polycrystal. Ours is the lowest site's energy at 0 K, while a measurement is made hot, and averages over many sites."], "members": [{"member": "Cu", "r²SCAN": -0.93, "PBEsol": -0.93, "RPBE": -0.75}, {"member": "Rh", "r²SCAN": -0.46, "PBEsol": -0.56, "RPBE": -0.45}], "agreement": {"margin": 0.05, "all methods": {"on_each_member's_sign": {"agree": 2, "disagree": 0}, "on_each_pair's_order": {"agree": 1, "disagree": 0}}, "PBEsol against r²SCAN": {"on_each_member's_sign": {"agree": 2, "disagree": 0}, "on_each_pair's_order": {"agree": 1, "disagree": 0}, "mean_difference": -0.05, "mean_absolute_difference_as_percent_of_the_mean_size": 7.2, "mean_absolute_difference_in_changes_between_members_as_percent_of_their_mean_size": 21.3}, "RPBE against r²SCAN": {"on_each_member's_sign": {"agree": 2, "disagree": 0}, "on_each_pair's_order": {"agree": 1, "disagree": 0}, "mean_difference": 0.095, "mean_absolute_difference_as_percent_of_the_mean_size": 13.7, "mean_absolute_difference_in_changes_between_members_as_percent_of_their_mean_size": 36.2}}}, {"quantity": "change in the ideal work of separation, in eV for each guest, when the boundary is parted into two free faces, with the guest in its lowest form on or just under either face", "methods_and_checks": ["r²SCAN relaxations, from a learned potential's search, with the other methods as single points on those structures, scaled to their own lattices. They're at 0 K, with one guest in a small periodic cell. In our tests on 14 cases in metals, twice the area moved the lowest segregation energy by 0.04 eV on average (6% of the mean size, and at most 0.20 eV), and the change in the work of separation by 0.05 eV on average (5% of the mean size, and at most 0.39 eV). Harder searches on other potentials found a form over 0.05 eV lower, in the bulk or at the boundary, in none of 40 random cases, and on the faces in 1 of 40. This sort passed its lab check, of the sign of a guest's effect on cohesion in metals. Most of those measurements are loose, and the size of the change is unchecked."], "members": [{"member": "Cu", "r²SCAN": 0.57, "PBEsol": 0.57, "RPBE": 0.43}, {"member": "Rh", "note": "In r²SCAN, on the faces, the cell without the guest is magnetic, which may be an artefact.", "r²SCAN": 0.13, "PBEsol": 0.24, "RPBE": 0.16}], "agreement": {"margin": 0.05, "all methods": {"on_each_member's_sign": {"agree": 2, "disagree": 0}, "on_each_pair's_order": {"agree": 1, "disagree": 0}}, "PBEsol against r²SCAN": {"on_each_member's_sign": {"agree": 2, "disagree": 0}, "on_each_pair's_order": {"agree": 1, "disagree": 0}, "mean_difference": 0.055, "mean_absolute_difference_as_percent_of_the_mean_size": 15.7, "mean_absolute_difference_in_changes_between_members_as_percent_of_their_mean_size": 25.0}, "RPBE against r²SCAN": {"on_each_member's_sign": {"agree": 2, "disagree": 0}, "on_each_pair's_order": {"agree": 1, "disagree": 0}, "mean_difference": -0.055, "mean_absolute_difference_as_percent_of_the_mean_size": 24.3, "mean_absolute_difference_in_changes_between_members_as_percent_of_their_mean_size": 38.6}}}]}